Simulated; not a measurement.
{"property": "segregation of a dopant, solute or vacancy to a planar fault", "host": "SiC", "host_structure": "zinc-blende", "fault": "coherent twin boundary on (1 1 1)", "guest": "As on a site of C, at a charge of +1", "series": ["Guests on sites of C at the coherent twin boundary on (1 1 1) in zinc-blende SiC"], "definition": "A segregation energy is that of the cell with the guest at a site, less that with it at the reference, 8.5 Å from the fault's middle. A negative one means that the fault binds the guest. The twin is a rotated one, which keeps the crystal's polarity. The cell has a uniform background of opposite charge, and no free carriers. The record is for this charge alone, which needn't be the stable one. The fault is polar: in r²SCAN an electron's potential energy steps by +0.128 eV across it, as the height rises towards the cation face. So a positive guest lies 0.128 eV higher anywhere below the fault, until free carriers screen the step. Its energies are shifted to count from the crystal on the other side, with the repeated cell's own field taken out. Every method takes r²SCAN's step, so they agree more than they otherwise would.", "method": "r²SCAN, with plane waves and PAW, in a fixed periodic cell of 336 sites, in which the faults lie 18 Å apart and the guest 10.7 Å from its images. The learned potential PET-MAD, which knows no charge, relaxed 24 starts, with the guest or its neighbours pushed off each site. r²SCAN relaxed every atom, from each ideal site, shaken and without symmetry. The plane waves faded out smoothly about a cutoff of 390 eV, with Gaussian smearing of 0.01 eV, and energies are taken to zero width. The k-mesh was 2×2×1, shifted off Γ. The DFT code's search for lower electronic states ran on each final structure, and included magnetic ones. HSE06 and PBEsol repeated the main sites as single points on r²SCAN's structures, at 390 and 390 eV. The structures were scaled by 1.000 for PBEsol, which brings the pure host to that functional's own volume. There is no spin–orbit coupling, and no vibration or temperature. Neighbours are listed out to 2.30 Å, or to 1.22 times the nearest one's distance if that is more.", "known_errors": "No segregation energy has been checked against a measurement. Wider or longer cells moved ten guests' energies by 0.003 eV (3%) on average, and at most by 0.019. A search with about three times the starts, and harder shakes, changed one of 32 cases drawn at random by over 0.01 eV: an interstitial H, by 0.08. None of those guests had a lone pair.", "segregation_energy_on_the_site_nearest_the_fault's_middle_eV": {"r2SCAN": 0.02, "HSE06": 0.028, "PBEsol": 0.019}, "agreement": "The methods agree on the sign. They span 0.009, or 40% of their mean size.", "lowest_site_near_the_fault": {"height_ang": 3.46, "segregation_energy_eV": {"r2SCAN": -0.041, "HSE06": -0.045, "PBEsol": -0.041}}, "sites": [{"height_ang": 0.95, "segregation_energy_eV": {"r2SCAN": 0.02, "HSE06": 0.028, "PBEsol": 0.019}, "r2SCAN": {"without_the_guest": {"stacking": "hexagonal", "neighbours_ang": "3 Si at 1.885, 1 Si at 1.893", "bader_charge_e": -2.89}, "neighbours_ang": "3 Si at 2.193, 1 Si at 2.208", "move_off_the_site_ang": 0.0, "bader_charge_e": -2.02, "gap_on_a_mesh_that_misses_the_band_edges_eV": 1.96}}, {"height_ang": -1.58, "segregation_energy_eV": {"r2SCAN": 0.125, "HSE06": 0.129, "PBEsol": 0.12}, "r2SCAN": {"without_the_guest": {"stacking": "cubic", "neighbours_ang": "4 Si at 1.888", "bader_charge_e": -2.89}, "neighbours_ang": "4 Si at 2.196", "move_off_the_site_ang": 0.02, "bader_charge_e": -2.03, "gap_on_a_mesh_that_misses_the_band_edges_eV": 1.86}}, {"height_ang": 3.46, "segregation_energy_eV": {"r2SCAN": -0.041, "HSE06": -0.045, "PBEsol": -0.041}, "r2SCAN": {"without_the_guest": {"stacking": "cubic", "neighbours_ang": "4 Si at 1.886", "bader_charge_e": -2.89}, "neighbours_ang": "3 Si at 2.193, 1 Si at 2.205", "move_off_the_site_ang": 0.02, "bader_charge_e": -2.02, "gap_on_a_mesh_that_misses_the_band_edges_eV": 1.84}}, {"height_ang": -4.09, "segregation_energy_eV": {"r2SCAN": 0.126}, "r2SCAN": {"without_the_guest": {"stacking": "cubic", "neighbours_ang": "4 Si at 1.886", "bader_charge_e": -2.89}, "neighbours_ang": "3 Si at 2.192, 1 Si at 2.198", "move_off_the_site_ang": 0.01, "bader_charge_e": -2.02, "gap_on_a_mesh_that_misses_the_band_edges_eV": 1.75}}, {"height_ang": -6.61, "segregation_energy_eV": {"r2SCAN": 0.128}, "r2SCAN": {"without_the_guest": {"stacking": "cubic", "neighbours_ang": "4 Si at 1.886", "bader_charge_e": -2.89}, "neighbours_ang": "3 Si at 2.192, 1 Si at 2.198", "move_off_the_site_ang": 0.01, "bader_charge_e": -2.02, "gap_on_a_mesh_that_misses_the_band_edges_eV": 1.71}}, {"height_ang": 8.49, "role": "the reference", "stands_at_eV": 0.0, "r2SCAN": {"without_the_guest": {"stacking": "cubic", "neighbours_ang": "4 Si at 1.886", "bader_charge_e": -2.89}, "neighbours_ang": "3 Si at 2.192, 1 Si at 2.198", "move_off_the_site_ang": 0.01, "bader_charge_e": -2.02, "gap_on_a_mesh_that_misses_the_band_edges_eV": 1.7}}], "clean_fault_r2SCAN": {"energy_mJ_per_m2": -2.4, "expansion_along_the_normal_ang": 0.007, "volume_for_each_site_ang3": 10.34}, "perfect_crystal_r2SCAN": {"space_group": "F-43m (216)", "unstrained_cell_to_which_the_indices_refer": {"a_ang": 4.356, "b_ang": 4.356, "c_ang": 4.356, "alpha": 90.0, "beta": 90.0, "gamma": 90.0}, "bulk_modulus_at_fixed_shape_and_sites_GPa": 227, "unstrained_gap_eV": 1.72}, "structures_r2SCAN": {"about": "The atoms are those nearest the guest, in Å from it, with z along the fault's normal.", "cell_ang": [[9.241, -5.336, 0.0], [0.0, 10.671, 0.0], [0.0, 0.0, 35.227]], "at_a_height_of_0.95_ang": ["As 0.000 0.000 0.000", "Si 1.787 1.031 0.744", "Si 0.000 -2.063 0.744", "Si -1.787 1.031 0.744", "Si 0.000 0.000 -2.208", "C 1.577 2.717 0.004", "C 3.141 0.008 0.004", "C -1.578 2.716 0.004", "C -1.564 -2.725 0.004", "C 1.564 -2.725 0.004", "C -3.142 0.008 0.004", "C 1.574 0.909 2.582", "C 0.000 -1.818 2.582", "C -1.574 0.909 2.582", "C 1.572 0.907 -2.592", "C 0.000 -1.815 -2.592", "C -1.572 0.907 -2.592"], "at_the_reference": ["As 0.000 0.000 0.000", "Si 1.785 1.031 0.745", "Si 0.000 -2.062 0.745", "Si -1.786 1.031 0.744", "Si -0.001 0.000 -2.198", "C 1.573 2.720 0.008", "C 3.142 0.003 0.008", "C -1.569 -2.723 0.008", "C 1.568 -2.723 0.008", "C -1.574 2.720 0.007", "C -3.143 0.003 0.008", "C 1.573 -0.908 -2.573", "C -1.574 -0.908 -2.573", "C 0.000 1.817 -2.573", "C 1.574 0.909 2.585", "C 0.000 -1.818 2.585", "C -1.574 0.909 2.585"]}, "run_times": ["r²SCAN relaxation of the perfect crystal, in the DFT code (2 atoms): 8 s on 8 vCPUs (AMD EPYC).", "r²SCAN relaxation of a fault, with single points of it and of the perfect crystal, in the DFT code, 2 runs (28 to 56 atoms): 40 to 128 s each on 16 vCPUs (AMD EPYC).", "a search of a guest's sites and forms on the learned potential PET-MAD (336 atoms): 378 s on 16 vCPUs (AMD EPYC).", "r²SCAN runs of the wide cell without a guest, in the DFT code, 2 runs (336 atoms): 26 to 84 s each on 16 vCPUs (AMD EPYC, Intel Xeon).", "r²SCAN relaxation and single point of a guest at one site, in the DFT code, 6 runs (336 atoms): 237 to 1,083 s each on 16 vCPUs (AMD EPYC, Intel Xeon).", "HSE06 single points on r²SCAN's structures, in the DFT code (336 atoms): 2,843 s on 32 vCPUs (AMD EPYC 9755).", "PBEsol search for the perfect crystal's volume, in the DFT code (2 atoms): 3 s on 8 vCPUs (AMD EPYC).", "PBEsol single points on r²SCAN's structures, in the DFT code, 4 runs (336 atoms): 181 to 310 s each on 16 vCPUs (AMD EPYC 9755, Intel Xeon 6975P-C)."]}